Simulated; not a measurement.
{"series": "Thermal ALD from Ir(EtCp)(chd) and NH3", "what_changes": "the film or its face", "about": "These values are gathered from the members' own records, and the series may have further members that aren't given here. A pair of members is compared in the methods that have both. The methods disagree on it if two put it in opposite orders, each by more than any stated margin, and it's otherwise too close to tell if one is within that margin. Signs are counted likewise. A percentage is null where the mean size is within the margin. Agreement between methods doesn't show that they're right.", "quantities": [{"quantity": "the lowest temperature at which the film grows, limited or not, in K", "methods_and_checks": ["Our own mean-field simulations of thermal ALD on one face of the film, every 25 °C from 50 to 650 °C, with rate constants from plane-wave DFT: rev-vdW-DF2's structures and vibrations, and each functional's single points. Doses are 10 Pa of the precursor for 2 s and 100 Pa of each co-reactant for 10 s. optB88-vdW is close kin to rev-vdW-DF2, and RPBE has no dispersion, which can give a molecule a false barrier to landing. The model has only the film's own surface and buries free carbon only where a quantity says so, so it can miss the decomposition that ends a real window. It assumes that by-products never return, so that an uphill cycle can run, that a dose of Si or B limits itself, and that just one layer of a compound film can react in a cycle, and mixes freely. It also assumes that H and a co-reactant's own species don't crowd the precursor's, though in DFT's layers they do. Many windows rest on that, so a note gives rev-vdW-DF2's value with shared crowding where it differs. Each cycle has its own list of steps, whose choice can change a carbon-bearing precursor's growth hundreds of times, and decide whether there is any. A full layer can jam, since a step's products need their whole size in it, which can give a false lack of growth. Growth can be very sensitive to those sizes: making one residue 7% smaller cut one cycle's a hundredfold, and giving fragments that differ only in H their own sizes, in place of one, moved some onsets by over 200 K, in several functionals alike. Growth counts as the film's where it's near its composition, the precursor doesn't go on depositing with its residues, and no one foreign solid stays favoured, with over one atom a nm² of its foreign elements on the face, through all the doses (in unlimited growth, the precursor's) of the last cycle, or of most of the last ones where they swing. One usually is after some dose, so a real film may be impure. Growth doesn't count as self-limited where a longer dose of the precursor, or of a co-reactant with Al or Zn, was found to raise the deposit steeply, to several layers. All four functionals put every checked deposition from a halide, a carbonyl or RuO4 too far uphill, by about half of its enthalpy's mean size, so a lack of growth, or etching, may be false even where they agree. This model missed our pass mark against published processes (70% of each outcome right, and temperatures within 50 K, better than guessing their median and 75% in order). So did an earlier version, whose cases guided its changes. It ran at its own doses, on flat faces, and is fitted to no case, but wasn't built blind to any. Growth counted, self-limited or not, at any temperature that the paper tried, unless one foreign solid stayed favoured. The figures are rev-vdW-DF2's. Its new cases are too few for a pass. Of 6 processes that grew the metal, it grew it in 3, but all of those are just old cases with one more dose. In 6 that grew an oxide or a nitride, it grew no metal, but nothing else either. For 7 precursors, its temperatures of decomposition were a mean 219 K from the published ones (42% of the absolute temperature; +162 K with its sign), or 120 K (23%; +40 K) if their carbon can become graphite, against 85 K for guessing their median. Many of the published ones are only upper bounds, and one is disputed. On the old cases, which are no test of the changes, it grew the metal in 19 of the 24 that did (RPBE in 4, and rev-vdW-DF2 in 2 if every adsorbate crowds every other), and wrongly in 3 of the 11 that didn't. It was off by 78 K (16%; +58 K) in 18 lowest reported temperatures of growth, against 47 K for guessing, and by 267 K (50%; +255 K) in 8 of decomposition, or 126 K (24%; +37 K) with graphite, against 86 K. Temperatures outside 50 to 650 °C count as those ends, and without graphite 9 of the 15 precursors didn't decompose below 650 °C. Most of the processes that grew the metal burn the ligands of Ru, Rh or Ir, and none confirms the model's growth from a chloride, or of a silicide or an aluminide. The model also missed our pass mark on published processes for Co, Cu, Ni, Pt, W and four nitrides, with no silicide or aluminide among them. They were listed beforehand, but the model was then changed after runs on closely related cycles, and a few weren't calculated. In rev-vdW-DF2 it grew the metal in 13 of 15 that did (7 if every adsorbate crowds every other, and 4 in RPBE), though two of those were only a Cu precursor's own decomposition. The count stayed at 13 until more of nitrogen's steps were added, which made it 14, but that came after these results had been seen, so the gain is no test. It grew the metal in just 2 of 12 more that had been set aside as poorer tests. It grew a conducting nitride in 2 of 10 that did, and only from 450 °C. Of 28 that gave an oxide, another nitride or nothing, it wrongly grew the conductor in 11 (4 with that crowding), and nothing in 14. With O₂ or O₃ as the only co-reactant, all 12 processes of Co, Cu, Ni and W really gave oxides, but it gave the metal in 7. It was off by a mean 122 K (23% of the absolute temperature; +89 K with its sign) in 11 lowest reported temperatures of growth, most of all on the nitrides, against 79 K for guessing their median. In 11 temperatures of decomposition, many only bounds and none on Cu or Ni, it was off by 264 K (51%; +264 K), or 135 K (26%; +84 K) with graphite, against 66 K. Those figures count as 650 °C the 2 that didn't grow below that, and the 7 that didn't decompose (1 with graphite)."], "members": [{"member": "Ir(100)", "note": "None up to 923 K in RPBE. With shared crowding, none. The cycles already deposit from 648 K in r²SCAN+rVV10 (solid C) and 598 K in optB88-vdW (solid C), and only the favouring of that solid keeps this from counting. How much of it would form wasn't calculated. At 375 °C, in most or all of the last cycles, rev-vdW-DF2 favours solid C after Ir(EtCp)(chd), by 0.87 eV an atom. The model keeps such atoms on top, for another dose to remove, so a real film may be less pure, or that solid. The precursor's carbon has no sink in the model's main runs, so any that stays shuts the face, and limits the growth by assumption. A lack of deposition by the precursor alone, or a window's upper end, is therefore no sign that it's stable. In the other limit, if its carbon can also become graphite with no barrier, which may be too easy, the precursor alone first goes on depositing at 300 °C in rev-vdW-DF2. Only bare C atoms and chains become graphite, so any other fragments can jam the face, and delay that by over 100 K. At 350 to 375 °C in rev-vdW-DF2; 325 to 350 °C in optB88-vdW the cycles don't settle, but swing, and their mean is given. Such swings need the model's uniform layer, and may not be real.", "rev-vdW-DF2": 623.0, "r²SCAN+rVV10": 673.0, "optB88-vdW": 623.0}, {"member": "Ir(111)", "note": "None up to 923 K in RPBE. With shared crowding, 773 K. The cycles already deposit from 598 K in rev-vdW-DF2 (solid C), 623 K in r²SCAN+rVV10 (solid C) and 623 K in optB88-vdW (solid C), and only the favouring of that solid keeps this from counting. How much of it would form wasn't calculated. At 400 °C rev-vdW-DF2 favours solid C after Ir(EtCp)(chd), by 0.67 eV an atom. The model keeps such atoms on top, for another dose to remove, so a real film may be less pure, or that solid. The precursor's carbon has no sink in the model's main runs, so any that stays shuts the face, and limits the growth by assumption. A lack of deposition by the precursor alone, or a window's upper end, is therefore no sign that it's stable. In the other limit, if its carbon can also become graphite with no barrier, which may be too easy, the precursor alone first goes on depositing at 350 °C in rev-vdW-DF2. Only bare C atoms and chains become graphite, so any other fragments can jam the face, and delay that by over 100 K.", "rev-vdW-DF2": 648.0, "r²SCAN+rVV10": 673.0, "optB88-vdW": 673.0}, {"member": "Ir(211)", "note": "None up to 923 K in optB88-vdW. With shared crowding, none. The cycles already deposit from 523 K in rev-vdW-DF2 (solid C), 648 K in r²SCAN+rVV10 (solid C) and 323 K in optB88-vdW (solid C), and only the favouring of that solid keeps this from counting. How much of it would form wasn't calculated. At 400 °C rev-vdW-DF2 favours solid C after Ir(EtCp)(chd), by 0.79 eV an atom. The model keeps such atoms on top, for another dose to remove, so a real film may be less pure, or that solid. At 525 to 575 °C in rev-vdW-DF2 the deposit rises in step with the precursor's dose, though the precursor alone deposits almost nothing. That run has only the shared steps, and may crowd the precursor's own O, N or Si differently, so either result may be false. In the model all sites are alike, and each fragment and top has the best place that was found, so on this face every site can act as the step's edge, and the terraces have no paths of their own. As the precursor lands, a ligand already lets go of much of its hold on the metal, so its binding includes that, and its first barriers aren't those of the whole molecule. Whether a search finds such a form is partly chance, and can make similar precursors' binding differ by over 2 eV. The precursor's carbon has no sink in the model's main runs, so any that stays shuts the face, and limits the growth by assumption. A lack of deposition by the precursor alone, or a window's upper end, is therefore no sign that it's stable. In the other limit, if its carbon can also become graphite with no barrier, which may be too easy, the precursor alone first goes on depositing at 50 °C in rev-vdW-DF2. Only bare C atoms and chains become graphite, so any other fragments can jam the face, and delay that by over 100 K. Growth counts as self-limited at 150 to 350 °C in optB88-vdW; 325 to 350 and 475 to 650 °C in RPBE, though it's unlimited at a lower temperature. Only thresholds tell the two apart, so it may still rise in step with the dose.", "rev-vdW-DF2": 673.0, "r²SCAN+rVV10": 698.0, "RPBE": 398.0}], "agreement": {"margin": 25.0, "all methods but RPBE": {"on_each_member's_sign": {"agree": 3, "disagree": 0}, "on_each_pair's_order": {"agree": 0, "disagree": 0, "too_close_to_tell": 3}}, "all methods": {"on_each_member's_sign": {"agree": 3, "disagree": 0}, "on_each_pair's_order": {"agree": 0, "disagree": 0, "too_close_to_tell": 3}}, "r²SCAN+rVV10 against rev-vdW-DF2": {"on_each_member's_sign": {"agree": 3, "disagree": 0}, "on_each_pair's_order": {"agree": 0, "disagree": 0, "too_close_to_tell": 3}, "mean_difference": 33.3, "mean_absolute_difference_as_percent_of_the_mean_size": 5.1, "mean_absolute_difference_in_changes_between_members_as_percent_of_their_mean_size": 50.0}, "optB88-vdW against rev-vdW-DF2": {"on_each_member's_sign": {"agree": 2, "disagree": 0}, "on_each_pair's_order": {"agree": 0, "disagree": 0, "too_close_to_tell": 1}, "mean_difference": 12.5, "mean_absolute_difference_as_percent_of_the_mean_size": 2.0, "mean_absolute_difference_in_changes_between_members_as_percent_of_their_mean_size": null}}}, {"quantity": "the lowest temperature at which one dose of the precursor by itself leaves a C atom a nm² in broken ligands, in K", "methods_and_checks": ["Our own mean-field simulations of thermal ALD on one face of the film, every 25 °C from 50 to 650 °C, with rate constants from plane-wave DFT: rev-vdW-DF2's structures and vibrations, and each functional's single points. Doses are 10 Pa of the precursor for 2 s and 100 Pa of each co-reactant for 10 s. optB88-vdW is close kin to rev-vdW-DF2, and RPBE has no dispersion, which can give a molecule a false barrier to landing. The model has only the film's own surface and buries free carbon only where a quantity says so, so it can miss the decomposition that ends a real window. It assumes that by-products never return, so that an uphill cycle can run, that a dose of Si or B limits itself, and that just one layer of a compound film can react in a cycle, and mixes freely. It also assumes that H and a co-reactant's own species don't crowd the precursor's, though in DFT's layers they do. Many windows rest on that, so a note gives rev-vdW-DF2's value with shared crowding where it differs. Each cycle has its own list of steps, whose choice can change a carbon-bearing precursor's growth hundreds of times, and decide whether there is any. A full layer can jam, since a step's products need their whole size in it, which can give a false lack of growth. Growth can be very sensitive to those sizes: making one residue 7% smaller cut one cycle's a hundredfold, and giving fragments that differ only in H their own sizes, in place of one, moved some onsets by over 200 K, in several functionals alike. Growth counts as the film's where it's near its composition, the precursor doesn't go on depositing with its residues, and no one foreign solid stays favoured, with over one atom a nm² of its foreign elements on the face, through all the doses (in unlimited growth, the precursor's) of the last cycle, or of most of the last ones where they swing. One usually is after some dose, so a real film may be impure. Growth doesn't count as self-limited where a longer dose of the precursor, or of a co-reactant with Al or Zn, was found to raise the deposit steeply, to several layers. All four functionals put every checked deposition from a halide, a carbonyl or RuO4 too far uphill, by about half of its enthalpy's mean size, so a lack of growth, or etching, may be false even where they agree. This model missed our pass mark against published processes (70% of each outcome right, and temperatures within 50 K, better than guessing their median and 75% in order). So did an earlier version, whose cases guided its changes. It ran at its own doses, on flat faces, and is fitted to no case, but wasn't built blind to any. Growth counted, self-limited or not, at any temperature that the paper tried, unless one foreign solid stayed favoured. The figures are rev-vdW-DF2's. Its new cases are too few for a pass. Of 6 processes that grew the metal, it grew it in 3, but all of those are just old cases with one more dose. In 6 that grew an oxide or a nitride, it grew no metal, but nothing else either. For 7 precursors, its temperatures of decomposition were a mean 219 K from the published ones (42% of the absolute temperature; +162 K with its sign), or 120 K (23%; +40 K) if their carbon can become graphite, against 85 K for guessing their median. Many of the published ones are only upper bounds, and one is disputed. On the old cases, which are no test of the changes, it grew the metal in 19 of the 24 that did (RPBE in 4, and rev-vdW-DF2 in 2 if every adsorbate crowds every other), and wrongly in 3 of the 11 that didn't. It was off by 78 K (16%; +58 K) in 18 lowest reported temperatures of growth, against 47 K for guessing, and by 267 K (50%; +255 K) in 8 of decomposition, or 126 K (24%; +37 K) with graphite, against 86 K. Temperatures outside 50 to 650 °C count as those ends, and without graphite 9 of the 15 precursors didn't decompose below 650 °C. Most of the processes that grew the metal burn the ligands of Ru, Rh or Ir, and none confirms the model's growth from a chloride, or of a silicide or an aluminide. The model also missed our pass mark on published processes for Co, Cu, Ni, Pt, W and four nitrides, with no silicide or aluminide among them. They were listed beforehand, but the model was then changed after runs on closely related cycles, and a few weren't calculated. In rev-vdW-DF2 it grew the metal in 13 of 15 that did (7 if every adsorbate crowds every other, and 4 in RPBE), though two of those were only a Cu precursor's own decomposition. The count stayed at 13 until more of nitrogen's steps were added, which made it 14, but that came after these results had been seen, so the gain is no test. It grew the metal in just 2 of 12 more that had been set aside as poorer tests. It grew a conducting nitride in 2 of 10 that did, and only from 450 °C. Of 28 that gave an oxide, another nitride or nothing, it wrongly grew the conductor in 11 (4 with that crowding), and nothing in 14. With O₂ or O₃ as the only co-reactant, all 12 processes of Co, Cu, Ni and W really gave oxides, but it gave the metal in 7. It was off by a mean 122 K (23% of the absolute temperature; +89 K with its sign) in 11 lowest reported temperatures of growth, most of all on the nitrides, against 79 K for guessing their median. In 11 temperatures of decomposition, many only bounds and none on Cu or Ni, it was off by 264 K (51%; +264 K), or 135 K (26%; +84 K) with graphite, against 66 K. Those figures count as 650 °C the 2 that didn't grow below that, and the 7 that didn't decompose (1 with graphite)."], "members": [{"member": "Ir(100)", "note": "None up to 923 K in RPBE. Perhaps lower in rev-vdW-DF2, r²SCAN+rVV10 and optB88-vdW. The precursor's carbon has no sink in the model's main runs, so any that stays shuts the face, and limits the growth by assumption. A lack of deposition by the precursor alone, or a window's upper end, is therefore no sign that it's stable. In the other limit, if its carbon can also become graphite with no barrier, which may be too easy, the precursor alone first goes on depositing at 300 °C in rev-vdW-DF2. Only bare C atoms and chains become graphite, so any other fragments can jam the face, and delay that by over 100 K.", "rev-vdW-DF2": 323.0, "r²SCAN+rVV10": 323.0, "optB88-vdW": 323.0}, {"member": "Ir(111)", "note": "None up to 923 K in RPBE. Perhaps lower in rev-vdW-DF2, r²SCAN+rVV10 and optB88-vdW. The precursor's carbon has no sink in the model's main runs, so any that stays shuts the face, and limits the growth by assumption. A lack of deposition by the precursor alone, or a window's upper end, is therefore no sign that it's stable. In the other limit, if its carbon can also become graphite with no barrier, which may be too easy, the precursor alone first goes on depositing at 350 °C in rev-vdW-DF2. Only bare C atoms and chains become graphite, so any other fragments can jam the face, and delay that by over 100 K.", "rev-vdW-DF2": 323.0, "r²SCAN+rVV10": 323.0, "optB88-vdW": 323.0}, {"member": "Ir(211)", "note": "Perhaps lower in rev-vdW-DF2, r²SCAN+rVV10, optB88-vdW and RPBE. At 525 to 575 °C in rev-vdW-DF2 the deposit rises in step with the precursor's dose, though the precursor alone deposits almost nothing. That run has only the shared steps, and may crowd the precursor's own O, N or Si differently, so either result may be false. In the model all sites are alike, and each fragment and top has the best place that was found, so on this face every site can act as the step's edge, and the terraces have no paths of their own. As the precursor lands, a ligand already lets go of much of its hold on the metal, so its binding includes that, and its first barriers aren't those of the whole molecule. Whether a search finds such a form is partly chance, and can make similar precursors' binding differ by over 2 eV. The precursor's carbon has no sink in the model's main runs, so any that stays shuts the face, and limits the growth by assumption. A lack of deposition by the precursor alone, or a window's upper end, is therefore no sign that it's stable. In the other limit, if its carbon can also become graphite with no barrier, which may be too easy, the precursor alone first goes on depositing at 50 °C in rev-vdW-DF2. Only bare C atoms and chains become graphite, so any other fragments can jam the face, and delay that by over 100 K.", "rev-vdW-DF2": 323.0, "r²SCAN+rVV10": 323.0, "optB88-vdW": 323.0, "RPBE": 323.0}], "agreement": {"margin": 25.0, "all methods but RPBE": {"on_each_member's_sign": {"agree": 3, "disagree": 0}, "on_each_pair's_order": {"agree": 0, "disagree": 0, "too_close_to_tell": 3}}, "all methods": {"on_each_member's_sign": {"agree": 3, "disagree": 0}, "on_each_pair's_order": {"agree": 0, "disagree": 0, "too_close_to_tell": 3}}, "r²SCAN+rVV10 against rev-vdW-DF2": {"on_each_member's_sign": {"agree": 3, "disagree": 0}, "on_each_pair's_order": {"agree": 0, "disagree": 0, "too_close_to_tell": 3}, "mean_difference": 0.0, "mean_absolute_difference_as_percent_of_the_mean_size": 0.0, "mean_absolute_difference_in_changes_between_members_as_percent_of_their_mean_size": null}, "optB88-vdW against rev-vdW-DF2": {"on_each_member's_sign": {"agree": 3, "disagree": 0}, "on_each_pair's_order": {"agree": 0, "disagree": 0, "too_close_to_tell": 3}, "mean_difference": 0.0, "mean_absolute_difference_as_percent_of_the_mean_size": 0.0, "mean_absolute_difference_in_changes_between_members_as_percent_of_their_mean_size": null}}}, {"quantity": "the lowest temperature at which the precursor by itself goes on depositing if its carbon can also become graphite with no barrier, in K", "methods_and_checks": ["Our own mean-field simulations of thermal ALD on one face of the film, every 25 °C from 50 to 650 °C, with rate constants from plane-wave DFT: rev-vdW-DF2's structures and vibrations, and each functional's single points. Doses are 10 Pa of the precursor for 2 s and 100 Pa of each co-reactant for 10 s. optB88-vdW is close kin to rev-vdW-DF2, and RPBE has no dispersion, which can give a molecule a false barrier to landing. The model has only the film's own surface and buries free carbon only where a quantity says so, so it can miss the decomposition that ends a real window. It assumes that by-products never return, so that an uphill cycle can run, that a dose of Si or B limits itself, and that just one layer of a compound film can react in a cycle, and mixes freely. It also assumes that H and a co-reactant's own species don't crowd the precursor's, though in DFT's layers they do. Many windows rest on that, so a note gives rev-vdW-DF2's value with shared crowding where it differs. Each cycle has its own list of steps, whose choice can change a carbon-bearing precursor's growth hundreds of times, and decide whether there is any. A full layer can jam, since a step's products need their whole size in it, which can give a false lack of growth. Growth can be very sensitive to those sizes: making one residue 7% smaller cut one cycle's a hundredfold, and giving fragments that differ only in H their own sizes, in place of one, moved some onsets by over 200 K, in several functionals alike. Growth counts as the film's where it's near its composition, the precursor doesn't go on depositing with its residues, and no one foreign solid stays favoured, with over one atom a nm² of its foreign elements on the face, through all the doses (in unlimited growth, the precursor's) of the last cycle, or of most of the last ones where they swing. One usually is after some dose, so a real film may be impure. Growth doesn't count as self-limited where a longer dose of the precursor, or of a co-reactant with Al or Zn, was found to raise the deposit steeply, to several layers. All four functionals put every checked deposition from a halide, a carbonyl or RuO4 too far uphill, by about half of its enthalpy's mean size, so a lack of growth, or etching, may be false even where they agree. This model missed our pass mark against published processes (70% of each outcome right, and temperatures within 50 K, better than guessing their median and 75% in order). So did an earlier version, whose cases guided its changes. It ran at its own doses, on flat faces, and is fitted to no case, but wasn't built blind to any. Growth counted, self-limited or not, at any temperature that the paper tried, unless one foreign solid stayed favoured. The figures are rev-vdW-DF2's. Its new cases are too few for a pass. Of 6 processes that grew the metal, it grew it in 3, but all of those are just old cases with one more dose. In 6 that grew an oxide or a nitride, it grew no metal, but nothing else either. For 7 precursors, its temperatures of decomposition were a mean 219 K from the published ones (42% of the absolute temperature; +162 K with its sign), or 120 K (23%; +40 K) if their carbon can become graphite, against 85 K for guessing their median. Many of the published ones are only upper bounds, and one is disputed. On the old cases, which are no test of the changes, it grew the metal in 19 of the 24 that did (RPBE in 4, and rev-vdW-DF2 in 2 if every adsorbate crowds every other), and wrongly in 3 of the 11 that didn't. It was off by 78 K (16%; +58 K) in 18 lowest reported temperatures of growth, against 47 K for guessing, and by 267 K (50%; +255 K) in 8 of decomposition, or 126 K (24%; +37 K) with graphite, against 86 K. Temperatures outside 50 to 650 °C count as those ends, and without graphite 9 of the 15 precursors didn't decompose below 650 °C. Most of the processes that grew the metal burn the ligands of Ru, Rh or Ir, and none confirms the model's growth from a chloride, or of a silicide or an aluminide. The model also missed our pass mark on published processes for Co, Cu, Ni, Pt, W and four nitrides, with no silicide or aluminide among them. They were listed beforehand, but the model was then changed after runs on closely related cycles, and a few weren't calculated. In rev-vdW-DF2 it grew the metal in 13 of 15 that did (7 if every adsorbate crowds every other, and 4 in RPBE), though two of those were only a Cu precursor's own decomposition. The count stayed at 13 until more of nitrogen's steps were added, which made it 14, but that came after these results had been seen, so the gain is no test. It grew the metal in just 2 of 12 more that had been set aside as poorer tests. It grew a conducting nitride in 2 of 10 that did, and only from 450 °C. Of 28 that gave an oxide, another nitride or nothing, it wrongly grew the conductor in 11 (4 with that crowding), and nothing in 14. With O₂ or O₃ as the only co-reactant, all 12 processes of Co, Cu, Ni and W really gave oxides, but it gave the metal in 7. It was off by a mean 122 K (23% of the absolute temperature; +89 K with its sign) in 11 lowest reported temperatures of growth, most of all on the nitrides, against 79 K for guessing their median. In 11 temperatures of decomposition, many only bounds and none on Cu or Ni, it was off by 264 K (51%; +264 K), or 135 K (26%; +84 K) with graphite, against 66 K. Those figures count as 650 °C the 2 that didn't grow below that, and the 7 that didn't decompose (1 with graphite)."], "members": [{"member": "Ir(100)", "note": "No temperature can be given in RPBE. The precursor's carbon has no sink in the model's main runs, so any that stays shuts the face, and limits the growth by assumption. A lack of deposition by the precursor alone, or a window's upper end, is therefore no sign that it's stable. In the other limit, if its carbon can also become graphite with no barrier, which may be too easy, the precursor alone first goes on depositing at 300 °C in rev-vdW-DF2. Only bare C atoms and chains become graphite, so any other fragments can jam the face, and delay that by over 100 K.", "rev-vdW-DF2": 573.0, "r²SCAN+rVV10": 623.0, "optB88-vdW": 573.0}, {"member": "Ir(111)", "note": "No temperature can be given in RPBE. The precursor's carbon has no sink in the model's main runs, so any that stays shuts the face, and limits the growth by assumption. A lack of deposition by the precursor alone, or a window's upper end, is therefore no sign that it's stable. In the other limit, if its carbon can also become graphite with no barrier, which may be too easy, the precursor alone first goes on depositing at 350 °C in rev-vdW-DF2. Only bare C atoms and chains become graphite, so any other fragments can jam the face, and delay that by over 100 K.", "rev-vdW-DF2": 623.0, "r²SCAN+rVV10": 673.0, "optB88-vdW": 623.0}, {"member": "Ir(211)", "note": "Perhaps lower in rev-vdW-DF2 and optB88-vdW. At 525 to 575 °C in rev-vdW-DF2 the deposit rises in step with the precursor's dose, though the precursor alone deposits almost nothing. That run has only the shared steps, and may crowd the precursor's own O, N or Si differently, so either result may be false. In the model all sites are alike, and each fragment and top has the best place that was found, so on this face every site can act as the step's edge, and the terraces have no paths of their own. As the precursor lands, a ligand already lets go of much of its hold on the metal, so its binding includes that, and its first barriers aren't those of the whole molecule. Whether a search finds such a form is partly chance, and can make similar precursors' binding differ by over 2 eV. The precursor's carbon has no sink in the model's main runs, so any that stays shuts the face, and limits the growth by assumption. A lack of deposition by the precursor alone, or a window's upper end, is therefore no sign that it's stable. In the other limit, if its carbon can also become graphite with no barrier, which may be too easy, the precursor alone first goes on depositing at 50 °C in rev-vdW-DF2. Only bare C atoms and chains become graphite, so any other fragments can jam the face, and delay that by over 100 K.", "rev-vdW-DF2": 323.0, "r²SCAN+rVV10": 748.0, "optB88-vdW": 323.0, "RPBE": 398.0}], "agreement": {"margin": 25.0, "all methods but RPBE": {"on_each_member's_sign": {"agree": 3, "disagree": 0}, "on_each_pair's_order": {"agree": 1, "disagree": 2}}, "all methods": {"on_each_member's_sign": {"agree": 3, "disagree": 0}, "on_each_pair's_order": {"agree": 1, "disagree": 2}}, "r²SCAN+rVV10 against rev-vdW-DF2": {"on_each_member's_sign": {"agree": 3, "disagree": 0}, "on_each_pair's_order": {"agree": 1, "disagree": 2}, "mean_difference": 175.0, "mean_absolute_difference_as_percent_of_the_mean_size": 34.6, "mean_absolute_difference_in_changes_between_members_as_percent_of_their_mean_size": 125.0}, "optB88-vdW against rev-vdW-DF2": {"on_each_member's_sign": {"agree": 3, "disagree": 0}, "on_each_pair's_order": {"agree": 3, "disagree": 0}, "mean_difference": 0.0, "mean_absolute_difference_as_percent_of_the_mean_size": 0.0, "mean_absolute_difference_in_changes_between_members_as_percent_of_their_mean_size": 0.0}}}, {"quantity": "the width of the film's window of self-limited growth up to 400 °C, in K (25 for each temperature in it)", "methods_and_checks": ["Our own mean-field simulations of thermal ALD on one face of the film, every 25 °C from 50 to 650 °C, with rate constants from plane-wave DFT: rev-vdW-DF2's structures and vibrations, and each functional's single points. Doses are 10 Pa of the precursor for 2 s and 100 Pa of each co-reactant for 10 s. optB88-vdW is close kin to rev-vdW-DF2, and RPBE has no dispersion, which can give a molecule a false barrier to landing. The model has only the film's own surface and buries free carbon only where a quantity says so, so it can miss the decomposition that ends a real window. It assumes that by-products never return, so that an uphill cycle can run, that a dose of Si or B limits itself, and that just one layer of a compound film can react in a cycle, and mixes freely. It also assumes that H and a co-reactant's own species don't crowd the precursor's, though in DFT's layers they do. Many windows rest on that, so a note gives rev-vdW-DF2's value with shared crowding where it differs. Each cycle has its own list of steps, whose choice can change a carbon-bearing precursor's growth hundreds of times, and decide whether there is any. A full layer can jam, since a step's products need their whole size in it, which can give a false lack of growth. Growth can be very sensitive to those sizes: making one residue 7% smaller cut one cycle's a hundredfold, and giving fragments that differ only in H their own sizes, in place of one, moved some onsets by over 200 K, in several functionals alike. Growth counts as the film's where it's near its composition, the precursor doesn't go on depositing with its residues, and no one foreign solid stays favoured, with over one atom a nm² of its foreign elements on the face, through all the doses (in unlimited growth, the precursor's) of the last cycle, or of most of the last ones where they swing. One usually is after some dose, so a real film may be impure. Growth doesn't count as self-limited where a longer dose of the precursor, or of a co-reactant with Al or Zn, was found to raise the deposit steeply, to several layers. All four functionals put every checked deposition from a halide, a carbonyl or RuO4 too far uphill, by about half of its enthalpy's mean size, so a lack of growth, or etching, may be false even where they agree. This model missed our pass mark against published processes (70% of each outcome right, and temperatures within 50 K, better than guessing their median and 75% in order). So did an earlier version, whose cases guided its changes. It ran at its own doses, on flat faces, and is fitted to no case, but wasn't built blind to any. Growth counted, self-limited or not, at any temperature that the paper tried, unless one foreign solid stayed favoured. The figures are rev-vdW-DF2's. Its new cases are too few for a pass. Of 6 processes that grew the metal, it grew it in 3, but all of those are just old cases with one more dose. In 6 that grew an oxide or a nitride, it grew no metal, but nothing else either. For 7 precursors, its temperatures of decomposition were a mean 219 K from the published ones (42% of the absolute temperature; +162 K with its sign), or 120 K (23%; +40 K) if their carbon can become graphite, against 85 K for guessing their median. Many of the published ones are only upper bounds, and one is disputed. On the old cases, which are no test of the changes, it grew the metal in 19 of the 24 that did (RPBE in 4, and rev-vdW-DF2 in 2 if every adsorbate crowds every other), and wrongly in 3 of the 11 that didn't. It was off by 78 K (16%; +58 K) in 18 lowest reported temperatures of growth, against 47 K for guessing, and by 267 K (50%; +255 K) in 8 of decomposition, or 126 K (24%; +37 K) with graphite, against 86 K. Temperatures outside 50 to 650 °C count as those ends, and without graphite 9 of the 15 precursors didn't decompose below 650 °C. Most of the processes that grew the metal burn the ligands of Ru, Rh or Ir, and none confirms the model's growth from a chloride, or of a silicide or an aluminide. The model also missed our pass mark on published processes for Co, Cu, Ni, Pt, W and four nitrides, with no silicide or aluminide among them. They were listed beforehand, but the model was then changed after runs on closely related cycles, and a few weren't calculated. In rev-vdW-DF2 it grew the metal in 13 of 15 that did (7 if every adsorbate crowds every other, and 4 in RPBE), though two of those were only a Cu precursor's own decomposition. The count stayed at 13 until more of nitrogen's steps were added, which made it 14, but that came after these results had been seen, so the gain is no test. It grew the metal in just 2 of 12 more that had been set aside as poorer tests. It grew a conducting nitride in 2 of 10 that did, and only from 450 °C. Of 28 that gave an oxide, another nitride or nothing, it wrongly grew the conductor in 11 (4 with that crowding), and nothing in 14. With O₂ or O₃ as the only co-reactant, all 12 processes of Co, Cu, Ni and W really gave oxides, but it gave the metal in 7. It was off by a mean 122 K (23% of the absolute temperature; +89 K with its sign) in 11 lowest reported temperatures of growth, most of all on the nitrides, against 79 K for guessing their median. In 11 temperatures of decomposition, many only bounds and none on Cu or Ni, it was off by 264 K (51%; +264 K), or 135 K (26%; +84 K) with graphite, against 66 K. Those figures count as 650 °C the 2 that didn't grow below that, and the 7 that didn't decompose (1 with graphite)."], "members": [{"member": "Ir(100)", "note": "With shared crowding, 0 K. The precursor's own deposition leaves 0 K of rev-vdW-DF2's window if its carbon can also become graphite with no barrier. At 375 °C, in most or all of the last cycles, rev-vdW-DF2 favours solid C after Ir(EtCp)(chd), by 0.87 eV an atom. The model keeps such atoms on top, for another dose to remove, so a real film may be less pure, or that solid. The precursor's carbon has no sink in the model's main runs, so any that stays shuts the face, and limits the growth by assumption. A lack of deposition by the precursor alone, or a window's upper end, is therefore no sign that it's stable. In the other limit, if its carbon can also become graphite with no barrier, which may be too easy, the precursor alone first goes on depositing at 300 °C in rev-vdW-DF2. Only bare C atoms and chains become graphite, so any other fragments can jam the face, and delay that by over 100 K. At 350 to 375 °C in rev-vdW-DF2; 325 to 350 °C in optB88-vdW the cycles don't settle, but swing, and their mean is given. Such swings need the model's uniform layer, and may not be real.", "rev-vdW-DF2": 75.0, "r²SCAN+rVV10": 25.0, "optB88-vdW": 75.0, "RPBE": 0.0}, {"member": "Ir(111)", "note": "With shared crowding, 0 K. The precursor's own deposition leaves 0 K of rev-vdW-DF2's window if its carbon can also become graphite with no barrier. At 400 °C rev-vdW-DF2 favours solid C after Ir(EtCp)(chd), by 0.67 eV an atom. The model keeps such atoms on top, for another dose to remove, so a real film may be less pure, or that solid. The precursor's carbon has no sink in the model's main runs, so any that stays shuts the face, and limits the growth by assumption. A lack of deposition by the precursor alone, or a window's upper end, is therefore no sign that it's stable. In the other limit, if its carbon can also become graphite with no barrier, which may be too easy, the precursor alone first goes on depositing at 350 °C in rev-vdW-DF2. Only bare C atoms and chains become graphite, so any other fragments can jam the face, and delay that by over 100 K.", "rev-vdW-DF2": 50.0, "r²SCAN+rVV10": 25.0, "optB88-vdW": 25.0, "RPBE": 0.0}, {"member": "Ir(211)", "note": "With shared crowding, 0 K. The precursor's own deposition leaves 0 K of rev-vdW-DF2's window if its carbon can also become graphite with no barrier. At 400 °C rev-vdW-DF2 favours solid C after Ir(EtCp)(chd), by 0.79 eV an atom. The model keeps such atoms on top, for another dose to remove, so a real film may be less pure, or that solid. At 525 to 575 °C in rev-vdW-DF2 the deposit rises in step with the precursor's dose, though the precursor alone deposits almost nothing. That run has only the shared steps, and may crowd the precursor's own O, N or Si differently, so either result may be false. In the model all sites are alike, and each fragment and top has the best place that was found, so on this face every site can act as the step's edge, and the terraces have no paths of their own. As the precursor lands, a ligand already lets go of much of its hold on the metal, so its binding includes that, and its first barriers aren't those of the whole molecule. Whether a search finds such a form is partly chance, and can make similar precursors' binding differ by over 2 eV. The precursor's carbon has no sink in the model's main runs, so any that stays shuts the face, and limits the growth by assumption. A lack of deposition by the precursor alone, or a window's upper end, is therefore no sign that it's stable. In the other limit, if its carbon can also become graphite with no barrier, which may be too easy, the precursor alone first goes on depositing at 50 °C in rev-vdW-DF2. Only bare C atoms and chains become graphite, so any other fragments can jam the face, and delay that by over 100 K. Growth counts as self-limited at 150 to 350 °C in optB88-vdW; 325 to 350 and 475 to 650 °C in RPBE, though it's unlimited at a lower temperature. Only thresholds tell the two apart, so it may still rise in step with the dose.", "rev-vdW-DF2": 25.0, "r²SCAN+rVV10": 0.0, "optB88-vdW": 0.0, "RPBE": 50.0}], "agreement": {"margin": 25.0, "all methods but RPBE": {"on_each_member's_sign": {"agree": 0, "disagree": 0, "too_close_to_tell": 3}, "on_each_pair's_order": {"agree": 0, "disagree": 0, "too_close_to_tell": 3}}, "all methods": {"on_each_member's_sign": {"agree": 0, "disagree": 0, "too_close_to_tell": 3}, "on_each_pair's_order": {"agree": 0, "disagree": 1, "too_close_to_tell": 2}}, "r²SCAN+rVV10 against rev-vdW-DF2": {"on_each_member's_sign": {"agree": 0, "disagree": 0, "too_close_to_tell": 3}, "on_each_pair's_order": {"agree": 0, "disagree": 0, "too_close_to_tell": 3}, "mean_difference": -33.3, "mean_absolute_difference_as_percent_of_the_mean_size": 66.7, "mean_absolute_difference_in_changes_between_members_as_percent_of_their_mean_size": 50.0}, "optB88-vdW against rev-vdW-DF2": {"on_each_member's_sign": {"agree": 1, "disagree": 0, "too_close_to_tell": 2}, "on_each_pair's_order": {"agree": 1, "disagree": 0, "too_close_to_tell": 2}, "mean_difference": -16.7, "mean_absolute_difference_as_percent_of_the_mean_size": 33.3, "mean_absolute_difference_in_changes_between_members_as_percent_of_their_mean_size": 50.0}, "RPBE against rev-vdW-DF2": {"on_each_member's_sign": {"agree": 0, "disagree": 0, "too_close_to_tell": 3}, "on_each_pair's_order": {"agree": 0, "disagree": 1, "too_close_to_tell": 2}, "mean_difference": -33.3, "mean_absolute_difference_as_percent_of_the_mean_size": 100.0, "mean_absolute_difference_in_changes_between_members_as_percent_of_their_mean_size": 200.0}}}]}